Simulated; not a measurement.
{"material": "F-43m ZnS(100) on P-31m PbSb₂O₆(10-12)", "family": "junctions of semiconductors and insulators", "design": {"substrate": "PbSb2O6", "film": "ZnS", "fit": 1}, "method": "One abrupt interface between two stoichiometric slabs in vacuum, at 0 K, with the film strained to the substrate. Indices are on the axes of each space group's standard setting. Each crystal was relaxed beforehand in r²SCAN+rVV10 in VASP. The learned potential PET-MAD ranked its faces and endings, and with D3 chose the arrangement, and but for magnetic metals and some other magnets set the film's thinning and inner displacements and each slab's far face, which DFT holds as they are. r²SCAN+rVV10 in our DFT code (PAW, 480 eV, dipole correction) relaxed up to 6 Å on each side of the interface, and the same atoms of each slab alone, for up to three pairs of endings. The values are those of the pair with the highest work of separation less the cost of its two cuts, which is the potential's less what the bare slabs gain in DFT. Band edges are those of the unstrained bulk crystals in HSE06, plus any spin–orbit shift from r²SCAN in VASP, lined up by the atoms' potentials in each slab's middle, and followed to the interface along any field there.", "check_against_measurements": {"summary": "The valence offsets were compared with published measurements on 103 pairs, whatever face was measured, and the conduction offsets on 40, many of them derived from measured gaps. They were 0.91 and 0.93 eV off (root mean square). Half of the valence offsets were within 0.38 eV, but 19 missed by over 1 eV, and the worst by 3.9 eV. Sorted afterwards, those with a face that is said to be made neutral by a partly filled plane, or with a warning of a field, did no better than predicting no change, and those with a gap of over 6 eV were about 1.2 eV off. The work and the dipole are unchecked. About a fifth of the library was added after this comparison: most of its magnets, ordered alloys and semimetals, every crystal of over 24 atoms, and those with Pr, Nd or a noble gas.", "properties": {"valence offset": {"bar": "missed, with a mean error in a change of 0.92 eV, against a bar of 0.35 and 1.76 for predicting no change", "least_change_taken_as_resolved": "0.95 eV"}, "conduction offset": {"bar": "missed, with a mean error in a change of 0.70 eV, against a bar of 0.35 and 1.42 for predicting no change", "least_change_taken_as_resolved": "0.95 eV"}}}, "known_limit": "Our DFT code often warns that a k-mesh, which is shifted off Γ, lacks the crystal's symmetry. For 107 bulk crystals with that warning, the HSE06 gaps were within 0.1 eV of VASP's. Its effect on the slabs is untested.", "warnings": ["Nothing tests how far the two crystals would react in time, or whether this interface could be grown. Other faces, endings or oxygen contents can give very different values."], "caution": "Some of these results are doubtful; see the notes after them.", "substrate": {"formula": "PbSb2O6", "space_group": "P-31m", "lattice_lengths_A": [5.313, 5.313, 5.35], "face": "(10-12)", "cells_in_the_ending": 1, "outer_planes_before_relaxing": "SbO, O at 0.5 Å, PbO₂ at 1.0 Å, SbO at 1.6 Å", "on_the_relaxed_bare_face": "each element's outermost atom lies at a depth of 0.0 Å for O, 0.7 Å for Sb and 1.1 Å for Pb", "hse06_gap_eV": 3.21, "r2scan_rvv10_gap_without_spin_orbit_coupling_eV": 2.53, "spin_orbit_coupling_included": true, "bare_ionisation_energy_eV": 7.38, "bare_electron_affinity_eV": 4.16}, "film": {"formula": "ZnS", "space_group": "F-43m", "lattice_lengths_A": [5.37, 5.37, 5.37], "face": "(100)", "cells_in_the_ending": 2, "outer_planes_before_relaxing": "Zn, S₂ at 1.3 Å, Zn₂ at 2.7 Å", "on_the_relaxed_bare_face": "each element's outermost atom lies at a depth of 0.0 Å for Zn and 0.2 Å for S", "note": "The lattice lengths are the unstrained crystal's, and the bare levels the strained film's.", "hse06_gap_eV": 3.4, "r2scan_rvv10_gap_without_spin_orbit_coupling_eV": 2.7, "spin_orbit_coupling_included": true, "bare_ionisation_energy_eV": 6.28, "bare_electron_affinity_eV": 2.88}, "fit": "4 cells of ZnS(100) on 1 of PbSb₂O₆(10-12), with [010] along [1-210], in 56.6 Å² and 128 atoms; the film is strained by −0.9% and −1.1% in the plane and +1.2% along its normal", "values": {"valence_offset_eV": 0.77, "conduction_offset_eV": 0.96, "work_of_separation_J_per_m2": 1.36, "shortest_distance_across_A": 1.91, "interface_dipole_eV": -0.32, "alignment": "staggered (type II), with the lower conduction edge in PbSb₂O₆ and the higher valence edge in ZnS"}, "standard_errors": {}, "definitions": {"valence_offset_eV": "The film's valence edge less the substrate's.", "conduction_offset_eV": "The film's conduction edge less the substrate's.", "work_of_separation_J_per_m2": "The energy to part the interface into two relaxed slabs, with the film still strained.", "shortest_distance_across_A": "The shortest distance between an atom of the substrate and one of the film.", "interface_dipole_eV": "How far joining raises the film's levels against the substrate's, from where a common vacuum level puts them."}, "search": ["the learned potential PET-MAD, with D3's dispersion, relaxed 32 placings of 2 pairs of endings, and has a work of separation of 1.39 J/m² for this one", "PbSb₂O₆ ends, before relaxing and in one cell of its face, in SbO, O at 0.5 Å, PbO₂ at 1.0 Å, SbO at 1.6 Å", "ZnS(100) is made neutral by a partly filled outer plane, and ends, before relaxing and in 2 cells of its face, in Zn, S₂ at 1.3 Å, Zn₂ at 2.7 Å"], "other_endings": ["in the same DFT with ZnS ending in S, Zn₂ at 1.3 Å, S₂ at 2.7 Å, which ranks 0.43 J/m² behind: valence offset +0.24 eV, conduction offset +0.43 eV, dipole +0.96 eV and work of separation 1.22 J/m², with a bare ionisation energy of 8.09 eV for ZnS and Zn–O nearest across (its joined cell's furthest atom, of O, moved 2.00 Å; less sure, for a rearranged joined cell)"], "bonding": "shortest distance across 1.91 Å (Zn–O, the film's atom first); contacts within 1.17 times their covalent radii and 0.7 Å of both atoms' shortest: Zn–O 7.1 per nm² at 1.91–2.04 Å, S–Sb 3.5 per nm² at 2.50–2.80 Å", "structure": {"cell_A": [[5.313, 0.0, 0.0], [0.0, 10.645, 0.0], [0.0, 0.0, 50.4]], "symbols": "O Sb O O Pb O O Sb O O Sb O O Pb O O Sb O O Sb O O Pb O O Sb O O Sb O O Pb O O Sb O O Sb O O Pb O O Sb O O Sb O O Pb O O Sb O O Sb O O Pb O O Sb O O Sb O O Pb O O Sb O Zn S S Zn Zn S S Zn Zn S S Zn Zn S S Zn Zn S S Zn Zn S S Zn Zn S S Zn Zn S S Zn Zn S S Zn Zn S S Zn Zn S S Zn Zn S S Zn Zn S S Zn Zn S S Zn", "substrate_atoms": 72, "positions_from_the_learned_potential_A": [[3.21, 9.74, 7.02], [2.95, 7.93, 7.69], [2.01, 6.44, 7.1], [1.05, 0.9, 7.83], [2.6, 4.23, 8.16], [4.58, 7.27, 8.3], [3.68, 1.87, 8.4], [2.65, 0.14, 8.66], [2.05, 8.88, 9.15], [0.67, 3.4, 9.3], [0.03, 1.46, 9.42], [4.32, 10.42, 9.71], [3.61, 4.77, 10.23], [5.3, 8.17, 10.32], [1.68, 0.77, 10.32], [1.01, 5.77, 10.79], [5.31, 4.08, 11.08], [4.68, 2.21, 11.17], [3.29, 7.26, 11.69], [2.64, 5.4, 11.89], [1.64, 3.7, 12.16], [1.01, 8.79, 12.57], [2.66, 1.4, 12.64], [4.31, 4.66, 12.72], [3.66, 9.75, 13.12], [2.66, 8.05, 13.42], [2.02, 6.17, 13.6], [0.64, 0.61, 14.0], [0.0, 9.37, 14.19], [4.31, 7.68, 14.48], [3.66, 2.12, 14.88], [0.0, 5.38, 14.96], [1.65, 8.63, 15.04], [1.01, 3.08, 15.44], [5.31, 1.38, 15.73], [4.67, 10.14, 15.91], [3.3, 4.59, 16.31], [2.66, 2.71, 16.5], [1.65, 1.01, 16.79], [1.01, 6.1, 17.19], [2.66, 9.36, 17.27], [4.31, 1.97, 17.35], [3.66, 7.06, 17.75], [2.66, 5.36, 18.04], [2.02, 3.48, 18.23], [0.64, 8.57, 18.63], [0.0, 6.69, 18.81], [4.31, 4.99, 19.1], [3.66, 10.08, 19.5], [0.0, 2.69, 19.58], [1.65, 5.95, 19.66], [1.01, 0.38, 20.08], [5.31, 9.33, 20.35], [4.67, 7.46, 20.55], [3.26, 1.87, 20.94], [2.65, 10.64, 21.13], [1.64, 8.96, 21.45], [1.03, 3.41, 21.84], [2.71, 6.75, 22.02], [4.32, 9.96, 21.98], [3.69, 4.35, 22.31], [2.67, 2.67, 22.64], [1.99, 0.77, 22.89], [0.73, 5.85, 23.37], [5.31, 4.01, 23.43], [4.35, 2.28, 23.65], [3.7, 7.61, 24.11], [0.1, 10.59, 24.18], [1.68, 3.25, 24.31], [1.02, 8.28, 24.65], [5.21, 6.75, 24.96], [4.38, 4.88, 24.98], [2.93, 6.47, 43.38], [1.45, 4.98, 43.16], [4.42, 2.63, 43.17], [0.27, 6.47, 41.76], [2.93, 3.81, 41.76], [4.25, 5.15, 40.4], [1.62, 2.46, 40.39], [2.93, 6.47, 39.02], [0.28, 3.8, 39.04], [1.61, 5.13, 37.68], [4.26, 2.47, 37.68], [0.28, 1.14, 36.32], [2.93, 3.8, 36.32], [4.26, 5.13, 34.96], [1.61, 2.47, 34.96], [2.93, 6.46, 33.6], [0.28, 3.8, 33.6], [1.61, 5.13, 32.24], [4.26, 2.47, 32.24], [0.29, 1.16, 30.86], [2.9, 3.76, 30.88], [4.25, 5.1, 29.56], [1.59, 2.48, 29.47], [2.96, 1.13, 28.13], [0.19, 3.78, 28.09], [1.47, 5.35, 26.8], [4.29, 2.37, 26.79], [2.87, 3.83, 25.85], [2.93, 1.15, 43.38], [1.45, 10.3, 43.16], [4.42, 7.96, 43.17], [0.27, 1.15, 41.76], [2.93, 9.13, 41.76], [4.25, 10.47, 40.4], [1.62, 7.78, 40.39], [2.93, 1.14, 39.02], [0.28, 9.13, 39.04], [1.61, 10.46, 37.68], [4.26, 7.8, 37.68], [0.28, 6.46, 36.32], [2.93, 9.13, 36.32], [4.26, 10.46, 34.96], [1.61, 7.8, 34.96], [2.93, 1.14, 33.6], [0.28, 9.13, 33.6], [1.61, 10.46, 32.24], [4.26, 7.8, 32.24], [0.26, 6.46, 30.89], [2.97, 9.15, 30.89], [4.3, 10.45, 29.51], [1.59, 7.84, 29.57], [2.85, 6.4, 28.32], [0.44, 9.26, 28.13], [1.76, 10.43, 26.67], [4.28, 7.74, 27.05], [2.69, 8.59, 25.55]], "relaxed_positions_A": [[3.21, 9.74, 7.02], [2.95, 7.93, 7.69], [2.01, 6.44, 7.1], [1.05, 0.9, 7.83], [2.6, 4.23, 8.16], [4.58, 7.27, 8.3], [3.68, 1.87, 8.4], [2.65, 0.14, 8.66], [2.05, 8.88, 9.15], [0.67, 3.4, 9.3], [0.03, 1.46, 9.42], [4.32, 10.42, 9.71], [3.61, 4.77, 10.23], [5.3, 8.17, 10.32], [1.68, 0.77, 10.32], [1.01, 5.77, 10.79], [5.31, 4.08, 11.08], [4.68, 2.21, 11.17], [3.29, 7.26, 11.69], [2.64, 5.4, 11.89], [1.64, 3.7, 12.16], [1.01, 8.79, 12.57], [2.66, 1.4, 12.64], [4.31, 4.66, 12.72], [3.66, 9.75, 13.12], [2.66, 8.05, 13.42], [2.02, 6.17, 13.6], [0.64, 0.61, 14.0], [0.0, 9.37, 14.19], [4.31, 7.68, 14.48], [3.66, 2.12, 14.88], [0.0, 5.38, 14.96], [1.65, 8.63, 15.04], [1.01, 3.08, 15.44], [5.31, 1.38, 15.73], [4.67, 10.14, 15.91], [3.3, 4.59, 16.31], [2.66, 2.71, 16.5], [1.65, 1.01, 16.79], [1.01, 6.1, 17.19], [2.66, 9.36, 17.27], [4.31, 1.97, 17.35], [3.66, 7.06, 17.75], [2.66, 5.36, 18.04], [2.02, 3.48, 18.23], [0.64, 8.57, 18.63], [0.0, 6.69, 18.81], [4.31, 4.99, 19.1], [3.66, 10.08, 19.5], [0.0, 2.69, 19.58], [1.65, 5.95, 19.66], [1.01, 0.38, 20.06], [5.31, 9.33, 20.35], [4.67, 7.46, 20.54], [3.26, 1.88, 20.91], [2.65, 10.65, 21.12], [1.64, 8.97, 21.44], [1.03, 3.42, 21.81], [2.7, 6.75, 22.03], [4.32, 9.96, 21.97], [3.7, 4.36, 22.28], [2.68, 2.68, 22.62], [1.99, 0.79, 22.87], [0.72, 5.85, 23.33], [5.32, 4.02, 23.39], [4.35, 2.29, 23.62], [3.69, 7.59, 24.09], [0.1, 10.62, 24.19], [1.69, 3.26, 24.27], [1.03, 8.27, 24.64], [5.21, 6.75, 24.93], [4.39, 4.87, 24.95], [2.94, 6.47, 43.36], [1.45, 4.98, 43.15], [4.42, 2.64, 43.15], [0.28, 6.47, 41.75], [2.94, 3.81, 41.75], [4.25, 5.15, 40.38], [1.62, 2.46, 40.38], [2.94, 6.47, 39.0], [0.28, 3.81, 39.03], [1.61, 5.14, 37.67], [4.27, 2.47, 37.67], [0.28, 1.14, 36.31], [2.94, 3.8, 36.31], [4.27, 5.14, 34.95], [1.61, 2.47, 34.95], [2.94, 6.47, 33.59], [0.28, 3.8, 33.59], [1.61, 5.14, 32.23], [4.27, 2.47, 32.23], [0.29, 1.16, 30.85], [2.9, 3.76, 30.87], [4.26, 5.09, 29.54], [1.6, 2.48, 29.45], [2.97, 1.14, 28.11], [0.19, 3.77, 28.08], [1.47, 5.35, 26.77], [4.3, 2.37, 26.75], [2.88, 3.84, 25.82], [2.94, 1.15, 43.36], [1.45, 10.3, 43.15], [4.42, 7.96, 43.15], [0.28, 1.15, 41.75], [2.94, 9.13, 41.75], [4.25, 10.47, 40.38], [1.62, 7.79, 40.38], [2.94, 1.14, 39.0], [0.28, 9.13, 39.03], [1.61, 10.46, 37.67], [4.27, 7.8, 37.67], [0.28, 6.47, 36.31], [2.94, 9.13, 36.31], [4.27, 10.46, 34.95], [1.61, 7.8, 34.95], [2.94, 1.14, 33.59], [0.28, 9.13, 33.59], [1.61, 10.46, 32.23], [4.27, 7.8, 32.23], [0.27, 6.46, 30.88], [2.97, 9.15, 30.88], [4.3, 10.45, 29.49], [1.6, 7.84, 29.56], [2.85, 6.4, 28.3], [0.43, 9.27, 28.12], [1.75, 10.44, 26.64], [4.28, 7.74, 27.02], [2.69, 8.58, 25.53]], "largest_force_eV_per_A": 0.047}, "notes_on_the_results": {"warnings": ["ZnS's bare levels, and so the dipole, are those of its partly filled plane, and may be far from a real surface's. So may the line-up, where the crystals hardly bond."]}, "run_times": ["structure search with the learned potential PET-MAD and D3 (128 atoms): 416 s on 16 vCPUs (AMD EPYC).", "r²SCAN+rVV10 potentials and edges of a bulk crystal in our DFT code, 2 runs (2 to 9 atoms): 4 to 5 s each on 16 vCPUs (AMD EPYC).", "HSE06 band edges of a bulk crystal in our DFT code, 2 runs (2 to 9 atoms): 9 to 10 s each on 16 vCPUs (AMD EPYC, Intel Xeon).", "r²SCAN+rVV10 relaxation of a slab in our DFT code, 5 runs (56 to 128 atoms): 22 to 593 s each on 16 vCPUs (AMD EPYC, Intel Xeon).", "r²SCAN+rVV10 single point of a slab in our DFT code, 5 runs (56 to 128 atoms): 19 to 86 s each on 16 vCPUs (AMD EPYC)."]}